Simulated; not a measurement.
{"series": "Adsorption of oxidants on fluorinated bixbyite Y₂O₃(111), with 9.3 F per nm²", "what_changes": "the oxidant", "about": "These values are gathered from the members' own records, and the series may have further members that aren't given here. A pair of members is compared in the methods that have both. The methods disagree on it if two put it in opposite orders, each by more than any stated margin, and it's otherwise too close to tell if one is within that margin. Signs are counted likewise. A percentage is null where the mean size is within the margin. Agreement between methods doesn't show that they're right.", "quantities": [{"quantity": "adsorption energy, in eV", "methods_and_checks": ["Plane-wave PAW DFT, with one adsorbate in a periodic slab's cell. A learned potential proposed the poses, r²SCAN+rVV10 relaxed the best, and the other functionals took its lowest structure, which they relaxed again on metals and left as it was elsewhere, so another form may be lower in them. Each value is for the lowest structure found in which the adsorbate stays whole, counted from the clean slab and the free adsorbate, and is negative for binding. A member that reacted in every start, or in effect in its lowest structure, is missing. Reactions weren't searched for and no barrier was calculated, so a member with no remark on a lower product may be only metastable too. Members can also differ in their cell, as each one's coverage shows, and unlike surfaces in their slab's thickness and in how fully they're ended."], "members": [{"member": "H2O", "note": "0.5 per nm²; O bonded to the surface's Y at 2.46 Å, hydrogen-bonded; its class is unchecked against measurements", "r²SCAN+rVV10": -0.88, "rev-vdW-DF2": -0.77, "RPBE-D3": -0.72, "HSE06-D3": -0.82, "ωB97M-V": -0.87}, {"member": "O2", "note": "0.5 per nm²; O bonded to the surface's Y at 2.78 Å; its class is unchecked against measurements", "r²SCAN+rVV10": -0.2, "rev-vdW-DF2": -0.13, "RPBE-D3": -0.05, "HSE06-D3": -0.13, "ωB97M-V": -0.17}, {"member": "O3", "note": "0.5 per nm²; O bonded to the surface's Y at 2.40 Å; its class is unchecked against measurements; its own record has a doubt", "rev-vdW-DF2": -0.76, "RPBE-D3": -0.42, "HSE06-D3": -0.15}]}]}